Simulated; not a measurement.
{"property": "ideal tensile strength", "host": "PtAl2", "host_structure": "fluorite-type", "load": "tension along [2 1 1]", "series": ["Ideal strengths of fluorite-type PtAl2", "The ideal strength of fluorite-type crystals in tension along [2 1 1]"], "definition": "The crystal is stretched along [2 1 1], which is z, with its atoms and the other five stresses relaxed. The x axis is along [0 1 -1]. The ideal strength is the first peak of the true stress against the engineering strain, along a path that keeps the cell's periodicity and the symmetry that the load leaves. It is an upper bound for a crystal with no defects, and real ones usually fail far below it.", "method": "r²SCAN, PBEsol and RPBE each relaxed the crystal and followed its own path, in VASP 6.6.1 (a patched build), in a cell of 3 atoms with 2,744 k-points and Methfessel–Paxton smearing of 0.2 eV. All values are from plane waves to 600 eV and the PAW datasets Pt_sv_GW and Al. Stresses were corrected for the basis's Pulay stress. An optimiser of ours relaxed whatever the load's symmetry leaves free, until what was left should change the stress by about 1% or 0.02 GPa, though a point, even the peak, can be some 6% high where the crystal is about to give way. The highest point was then nudged, within that symmetry, and relaxed again more tightly. A fall of under 2% or 0.12 GPa isn't counted as a peak. The peak is the highest calculated point, so its strain can be off by half a step, and its stress can be about 2% low. The runs had no spin, and at the highest stress a start from parallel moments found no lower state. r²SCAN's path was tested near its highest stress, and further back if it was unstable there. The test took the phonons by finite displacements (Phonopy), at the 8 wavevectors of a supercell of 24 atoms with 162 k-points, and long waves in every direction from the elastic constants under that stress. It misses instabilities at other wavevectors, and any that has healed by that strain. Wavevectors are in the conventional cell's reciprocal vectors. There is no spin–orbit coupling, zero-point motion or temperature.", "known_errors": "On the cases calculated so far, the main method missed its check against published measurements, most of them taken from abstracts or at second hand: the limit in tension should be at least the strength of the best whiskers, nanowires and sheets, and was 2.4 times that at the median of 31 axes. But it was over 10% below in 5, mostly fcc metals along [1 1 0], whose measurements are themselves doubtful. Over all, the order was right in 84% of the pairs whose measurements differ by over 30%. In a sample of cases, a finer k-mesh with less smearing moved most peaks by under 1%, but several metals' by up to 7%. Where a curve pauses, the mesh can also decide whether that pause counts as the first peak, and so change the value severalfold. Single points in a second code, our DFT code, on the same structures gave most peak stresses within 2%, and all over 1 GPa within 6%. A metal's first slope is less certain than its peak. ", "peak_stress_GPa": {"r2SCAN": 7.94, "PBEsol": 7.15, "RPBE": 6.68}, "agreement": "The methods span 1.26 GPa, or 17% of their mean size.", "strain_at_the_peak_percent": {"r2SCAN": 8.1, "PBEsol": 7.5, "RPBE": 7.8}, "how_the_path_ends": {"r2SCAN, PBEsol and RPBE": "The stress passes through a smooth peak."}, "earlier_instability": "In r²SCAN the path becomes unstable at about 7.1% strain and 7.43 GPa, which is 94% of its highest stress, by a soft phonon at q = (0.5, 0.5, -0.5). Beyond that the crystal would leave this path. It may fail there, or turn into a less symmetric form that carries more, which wasn't followed.", "peak_stress_over_modulus_under_this_load_r2SCAN": 0.064, "unstrained_crystal": {"space_group": "Fm-3m (225)", "conventional_cell_to_which_the_indices_refer": {"r2SCAN": {"a_ang": 5.899}, "PBEsol": {"a_ang": 5.896}, "RPBE": {"a_ang": 5.977}}, "modulus_under_this_load_from_the_elastic_constants_r2SCAN_GPa": 124, "the_same_from_a_parabola_through_the_path's_first_three_points_r2SCAN_GPa": 128, "structure_r2SCAN": {"cell_ang": [[0.0, 3.406, 2.408], [-2.086, 0.0, 3.612], [2.086, 0.0, 3.612]], "atoms_ang": ["Pt 0.000 0.000 0.000", "Al 0.000 0.851 2.408", "Al 0.000 2.554 7.225"]}}, "path_r2SCAN": {"columns": ["strain_percent", "stress_GPa", "energy_meV_per_atom", "volume_change_percent", "strain_along_x_percent", "strain_along_y_percent", "the_Al–Al_bond_that_stretches_most_ang"], "rows": ["0.0 | 0.0 | 0.0 | 0.0 | 0.0 | 0.0 | 2.949", "1.0 | 1.26 | 0.7 | 0.3 | -0.4 | -0.3 | 2.978", "2.5 | 3.03 | 4.1 | 0.7 | -1.1 | -0.6 | 3.024", "5.0 | 6.0 | 15.8 | 1.4 | -2.5 | -0.9 | 3.119", "6.2 | 6.97 | 24.1 | 1.6 | -3.8 | -0.6 | 3.194", "7.5 | 7.67 | 33.4 | 1.7 | -5.3 | -0.1 | 3.282", "8.1 | 7.94 | 38.3 | 1.7 | -6.2 | 0.2 | 3.334", "8.8 | 7.82 | 43.2 | 1.4 | -7.7 | 1.0 | 3.41", "10.0 | 4.75 | 48.3 | -1.3 | -14.2 | 4.6 | 3.714"]}, "tests_of_stability_r2SCAN": {"columns": ["strain_percent", "lowest_phonon", "stiffness_of_the_softest_long_wave_GPa"], "rows": ["5.0 | 1.63 THz at q = (0.5, 0.5, -0.5) | 20.5", "6.2 | 1.17 THz at q = (0.5, 0.5, -0.5) | 12.1", "7.5 | 0.85i THz at q = (0.5, 0.5, -0.5) | 7.9"]}, "path_PBEsol_strain_percent_and_stress_GPa": "0.0 -0.01; 1.0 1.17; 2.5 2.87; 5.0 5.63; 6.2 6.54; 7.5 7.15; 8.1 7.1; 8.4 6.79; 8.8 2.45; 10.0 3.4", "path_RPBE_strain_percent_and_stress_GPa": "0.0 0.01; 1.0 1.1; 2.5 2.59; 5.0 5.13; 6.2 5.97; 7.5 6.62; 7.8 6.68; 8.8 6.43; 10.0 4.09", "at_the_highest_stress_r2SCAN": {"space_group": "C2/m (12)", "stresses_xx_yy_zz_yz_xz_xy_GPa_tension_positive": [-0.01, -0.01, 7.94, 0.0, 0.0, 0.0], "bonds_in_the_cell_with_their_lengths_unstrained_and_here_ang": ["1 Al–Al: 2.95 to 3.33", "2 Pt–Al: 2.55 to 2.63", "4 Pt–Al: 2.55 to 2.57", "3 Al–Al: 2.95 to 2.96", "2 Pt–Al: 2.55 to 2.54", "2 Al–Al: 2.95 to 2.83"], "structure": {"cell_ang": [[0.0, 3.414, 2.527], [-1.956, 0.0, 3.906], [1.956, 0.0, 3.906]], "atoms_ang": ["Pt 0.000 0.000 0.000", "Al 0.000 0.872 2.485", "Al 0.000 2.542 7.853"]}}, "run_times": ["r²SCAN relaxation of the crystal, in VASP (3 atoms): 270 s on 16 vCPUs (AMD EPYC).", "r²SCAN relaxations along the path, in VASP, 3 runs (3 atoms): 1,154 to 1,657 s each on 16 vCPUs (AMD EPYC).", "r²SCAN single point at the peak, and a trial of moments, in VASP (3 atoms): 577 s on 16 vCPUs (Intel Xeon).", "r²SCAN phonons and stiffness of the unstrained crystal, in VASP (24 atoms): 1,418 s on 32 vCPUs (AMD EPYC).", "r²SCAN phonons and stiffness of the strained crystal, in VASP, 3 runs (24 atoms): 4,286 to 4,865 s each on 32 vCPUs (AMD EPYC, Intel Xeon).", "PBEsol relaxation of the crystal, in VASP (3 atoms): 20 s on 16 vCPUs (Intel Xeon).", "PBEsol relaxations along the path, in VASP, 2 runs (3 atoms): 139 to 1,293 s each on 16 vCPUs (AMD EPYC, Intel Xeon).", "RPBE relaxation of the crystal, in VASP (3 atoms): 33 s on 16 vCPUs (AMD EPYC).", "RPBE relaxations along the path, in VASP (3 atoms): 901 s on 16 vCPUs (AMD EPYC)."]}